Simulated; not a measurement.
{"material": "P4₂/mnm IrO₂(110) on P2₁/c Ag₂SiS₃(001)", "family": "metals on semiconductors and insulators", "design": {"substrate": "Ag2SiS3", "film": "IrO2", "fit": 1}, "method": "One abrupt interface between two stoichiometric slabs in vacuum, at 0 K, with the film strained to the substrate. Indices are on the axes of each space group's standard setting. Each crystal was relaxed beforehand in r²SCAN+rVV10 in VASP. The learned potential PET-MAD ranked its faces and endings, and with D3 chose the arrangement, and but for magnetic metals and some other magnets set the film's thinning and inner displacements and each slab's far face, which DFT holds as they are. r²SCAN+rVV10 in our DFT code (PAW, 480 eV, dipole correction) relaxed up to 6 Å on each side of the interface, and the same atoms of each slab alone, for up to three pairs of endings. The values are those of the pair with the highest work of separation less the cost of its two cuts, which is the potential's less what the bare slabs gain in DFT. Band edges are those of the unstrained bulk crystals in HSE06, plus any spin–orbit shift from r²SCAN in VASP, lined up by the atoms' potentials in each slab's middle, and followed to the interface along any field there.", "check_against_measurements": {"summary": "The barriers were compared with published measurements on 249 pairs, whatever face was measured and with a pair's two barriers related by its measured gap, and were 0.45 eV off for electrons and 0.53 for holes (root mean square), with the largest misses on wide gaps. Their differences between two substrates under one metal beat predicting none, though for electrons only narrowly without the gaps of over 5 eV, but those between two metals on one substrate didn't: they were 0.44 eV off against 0.38, though 70% of those measured at 0.2 eV or more had the right sign. The works were compared with those of 62 pairs, mostly from liquid drops on ceramics or glass and then raised by 28% (the median by which the solid metals' calculated surface energies exceed their liquids' measured surface tensions), and were 0.76 J/m² too high on average, most of all on nitrides, SiC and diamond, and their differences were worse than predicting none (1.04 against 0.54 J/m²). The dipole is unchecked. Where two metals' barriers were calculated to differ by 0.65 eV or more, the measured difference was typically a third of that, so a ranking of metals is the calculation's, and may not hold in real contacts. The 25 electron barriers that were calculated at 0.6 eV or less, with 1.5 eV or more for holes, were 0.5 eV too low on average. About a fifth of the library was added after this comparison: most of its magnets, ordered alloys and semimetals, every crystal of over 24 atoms, and those with Pr, Nd or a noble gas. Eleven electron barriers with those metals, seven of them Cr's, were then 0.77 eV off, or 0.43 without Cr on BN, which was 2.2 eV too low. Three more were stopped unfinished.", "properties": {"electron barrier": {"bar": "missed, with an error in a change of substrate of 0.63 eV, against a bar of 0.40 and 1.31 for predicting no change", "least_change_taken_as_resolved": "0.65 eV"}, "hole barrier": {"bar": "missed, with an error in a change of substrate of 0.80 eV, against a bar of 0.40 and 1.71 for predicting no change", "least_change_taken_as_resolved": "0.8 eV"}}, "failed": {"a barrier's change between two metals on one substrate": "an error of 0.44 eV, against a bar of 0.40 and 0.38 for predicting no change", "work of separation": "an error in a change of 1.04 J/m², against a bar of 0.45 and 0.54 for predicting no change"}}, "known_limit": "Against measurements of liquid metals on crystals with a gap, this method's works of separation did worse than predicting no change. They are those of ideal, clean faces, and can be many times the measured ones, above all on diamond, SiC and nitrides.", "warnings": ["Nothing tests how far the two crystals would react in time, or whether this interface could be grown. Other faces, endings or oxygen contents can give very different values."], "caution": "Some of these results are doubtful; see the notes after them.", "substrate": {"formula": "Ag2SiS3", "space_group": "P2_1/c", "lattice_lengths_A": [6.587, 6.612, 13.043], "face": "(001)", "cells_in_the_ending": 1, "outer_planes_before_relaxing": "Ag, S₂ at 1.2 Å, Ag at 1.7 Å, Si₂S at 2.8 Å (the cut goes through a plane of Ag₂, and leaves it partly filled, with Ag)", "on_the_relaxed_bare_face": "each element's outermost atom lies at a depth of 0.0 Å for Ag, 0.1 Å for S and 2.0 Å for Si", "hse06_gap_eV": 2.51, "r2scan_rvv10_gap_without_spin_orbit_coupling_eV": 1.82, "spin_orbit_coupling_included": true, "bare_ionisation_energy_eV": 6.12, "bare_electron_affinity_eV": 3.62}, "film": {"formula": "IrO2", "space_group": "P4_2/mnm", "lattice_lengths_A": [4.47, 4.47, 3.159], "face": "(110)", "cells_in_the_ending": 1, "outer_planes_before_relaxing": "O, Ir₂O₂ at 1.2 Å, O at 2.4 Å", "on_the_relaxed_bare_face": "each element's outermost atom lies at a depth of 0.0 Å for O and 1.1 Å for Ir", "note": "The lattice lengths are the unstrained crystal's, and the bare levels the strained film's.", "bare_work_function_eV": 6.19}, "fit": "2 cells of IrO₂(110) on 1 of Ag₂SiS₃(001), with [001] along [100], in 43.6 Å² and 96 atoms; the film is strained by +4.6% and +4.3% in the plane and −1.8% along its normal", "values": {"electron_barrier_eV": 1.96, "hole_barrier_eV": 0.55, "work_of_separation_J_per_m2": 0.9, "shortest_distance_across_A": 2.27, "interface_dipole_eV": 0.61}, "standard_errors": {}, "definitions": {"electron_barrier_eV": "The substrate's conduction edge less the Fermi level.", "hole_barrier_eV": "The Fermi level less the substrate's valence edge.", "work_of_separation_J_per_m2": "The energy to part the interface into two relaxed slabs, with the film still strained.", "shortest_distance_across_A": "The shortest distance between an atom of the substrate and one of the film.", "interface_dipole_eV": "How far joining raises the film's levels against the substrate's, from where a common vacuum level puts them."}, "search": ["the learned potential PET-MAD, with D3's dispersion, relaxed 32 placings of 2 pairs of endings, and has a work of separation of 0.75 J/m² for this one", "Ag₂SiS₃ ends, before relaxing and in one cell of its face, in Ag, S₂ at 1.2 Å, Ag at 1.7 Å, Si₂S at 2.8 Å (the cut goes through a plane of Ag₂, and leaves it partly filled, with Ag)", "IrO₂ ends, before relaxing and in one cell of its face, in O, Ir₂O₂ at 1.2 Å, O at 2.4 Å"], "other_endings": ["in the same DFT with Ag₂SiS₃ ending in Ag, S₂ at 1.1 Å, Ag at 1.6 Å, Si₂S at 2.8 Å (the cut goes through a plane of Ag₂, and leaves it partly filled, with Ag), which ranks 0.09 J/m² behind: electron barrier 1.74 eV, hole barrier 0.77 eV, dipole +0.82 eV and work of separation 0.82 J/m², with a bare ionisation energy of 6.14 eV for Ag₂SiS₃ and O–Ag nearest across (its joined cell's furthest atom, of S, moved 1.66 Å; less sure, for a rearranged joined cell)"], "bonding": "shortest distance across 2.27 Å (O–Ag, the film's atom first); contacts within 1.17 times their covalent radii and 0.7 Å of both atoms' shortest: O–Ag 2.3 per nm² at 2.27 Å, Ir–S 2.3 per nm² at 2.40 Å, Ir–Ag 4.6 per nm² at 2.85–3.17 Å", "structure": {"cell_A": [[6.587, 0.0, 0.0], [0.0, 6.612, 0.0], [0.0, 0.0, 48.0]], "symbols": "Ag S S Ag S Si Si S Ag S S Ag Ag S S Ag S Si Si S Ag S S Ag Ag S S Ag S Si Si S Ag S S Ag Ag S S Ag S Si Si S Ag S S Ag O Ir Ir O O O O Ir Ir O O O O Ir Ir O O O O Ir Ir O O O O Ir Ir O O O O Ir Ir O O O O Ir Ir O O O O Ir Ir O O O", "substrate_atoms": 48, "positions_from_the_learned_potential_A": [[1.05, 6.54, 6.89], [6.02, 1.67, 6.96], [2.57, 4.67, 7.11], [0.33, 3.82, 7.89], [3.08, 1.17, 8.67], [5.25, 1.03, 8.8], [3.2, 5.61, 8.87], [5.35, 5.49, 9.12], [1.73, 2.57, 10.26], [5.89, 2.0, 10.55], [2.25, 4.99, 10.65], [4.2, 3.53, 11.74], [0.81, 0.22, 11.78], [2.74, 1.68, 12.87], [5.68, 5.32, 12.92], [3.27, 5.88, 13.4], [6.18, 2.18, 14.36], [1.76, 2.28, 14.62], [6.29, 4.33, 14.66], [1.87, 4.44, 14.92], [4.78, 0.73, 15.88], [2.37, 1.29, 16.36], [5.31, 4.94, 16.41], [0.66, 6.39, 17.51], [3.86, 3.08, 17.54], [5.79, 1.63, 18.64], [2.14, 4.6, 18.69], [6.32, 4.04, 19.17], [2.65, 1.13, 20.13], [4.81, 1.03, 20.39], [2.76, 5.59, 20.43], [4.92, 5.48, 20.68], [1.24, 2.57, 21.65], [5.42, 2.01, 22.13], [1.77, 4.98, 22.18], [3.71, 3.53, 23.27], [0.32, 0.22, 23.3], [2.28, 1.57, 24.11], [5.45, 5.19, 24.67], [3.32, 6.12, 25.3], [5.72, 2.14, 25.99], [1.31, 1.89, 25.95], [6.15, 4.23, 26.42], [1.7, 3.99, 26.38], [4.4, 0.89, 27.73], [1.91, 0.42, 27.27], [5.36, 5.14, 28.19], [3.27, 3.79, 28.28], [5.83, 5.17, 41.11], [5.83, 1.86, 39.93], [0.89, 5.16, 40.02], [0.89, 3.1, 40.06], [0.89, 0.61, 40.06], [5.83, 5.16, 38.8], [5.83, 1.84, 38.03], [5.83, 5.15, 36.87], [0.89, 1.85, 36.87], [0.89, 6.41, 36.87], [0.89, 3.9, 36.87], [5.83, 1.85, 35.69], [5.83, 5.16, 34.92], [5.83, 1.85, 33.75], [0.88, 5.16, 33.74], [0.88, 3.11, 33.75], [0.89, 0.59, 33.75], [5.84, 5.2, 32.54], [5.84, 1.83, 31.82], [5.81, 5.16, 30.57], [0.88, 1.89, 30.6], [0.89, 6.45, 30.5], [0.87, 3.93, 30.56], [5.78, 1.92, 29.48], [2.54, 5.17, 41.11], [2.54, 1.86, 39.93], [4.19, 5.16, 40.02], [4.19, 3.1, 40.06], [4.19, 0.61, 40.06], [2.54, 5.16, 38.8], [2.54, 1.84, 38.03], [2.54, 5.15, 36.87], [4.19, 1.85, 36.87], [4.18, 6.41, 36.87], [4.19, 3.9, 36.87], [2.54, 1.85, 35.69], [2.54, 5.16, 34.92], [2.53, 1.85, 33.75], [4.2, 5.16, 33.73], [4.19, 3.11, 33.74], [4.19, 0.59, 33.74], [2.53, 5.14, 32.58], [2.51, 1.85, 31.82], [2.49, 5.2, 30.67], [4.18, 1.87, 30.67], [4.13, 6.44, 30.57], [4.17, 3.92, 30.71], [2.56, 2.03, 29.5]], "relaxed_positions_A": [[1.05, 6.54, 6.89], [6.02, 1.67, 6.96], [2.57, 4.67, 7.11], [0.33, 3.82, 7.89], [3.08, 1.17, 8.67], [5.25, 1.03, 8.8], [3.2, 5.61, 8.87], [5.35, 5.49, 9.12], [1.73, 2.57, 10.26], [5.89, 2.0, 10.55], [2.25, 4.99, 10.65], [4.2, 3.53, 11.74], [0.81, 0.22, 11.78], [2.74, 1.68, 12.87], [5.68, 5.32, 12.92], [3.27, 5.88, 13.4], [6.18, 2.18, 14.36], [1.76, 2.28, 14.62], [6.29, 4.33, 14.66], [1.87, 4.44, 14.92], [4.78, 0.73, 15.88], [2.37, 1.29, 16.36], [5.31, 4.94, 16.41], [0.66, 6.39, 17.51], [3.86, 3.08, 17.54], [5.79, 1.63, 18.64], [2.14, 4.6, 18.69], [6.32, 4.04, 19.17], [2.65, 1.13, 20.13], [4.81, 1.03, 20.39], [2.76, 5.59, 20.43], [4.92, 5.48, 20.68], [1.24, 2.57, 21.65], [5.42, 2.01, 22.13], [1.77, 4.98, 22.18], [3.71, 3.53, 23.27], [0.32, 0.22, 23.3], [2.28, 1.57, 24.15], [5.43, 5.24, 24.68], [3.19, 6.03, 25.25], [5.69, 2.17, 25.97], [1.29, 1.89, 25.97], [6.12, 4.26, 26.41], [1.68, 4.01, 26.38], [4.35, 0.89, 27.65], [1.86, 0.44, 27.31], [5.35, 5.17, 28.21], [3.23, 3.81, 28.28], [5.85, 5.16, 41.09], [5.85, 1.85, 39.9], [0.91, 5.16, 39.99], [0.91, 3.1, 40.03], [0.91, 0.61, 40.03], [5.85, 5.16, 38.77], [5.85, 1.84, 38.0], [5.85, 5.15, 36.84], [0.91, 1.85, 36.84], [0.91, 6.41, 36.84], [0.91, 3.9, 36.84], [5.85, 1.84, 35.66], [5.85, 5.15, 34.89], [5.85, 1.85, 33.73], [0.9, 5.16, 33.72], [0.91, 3.1, 33.72], [0.91, 0.6, 33.73], [5.86, 5.19, 32.54], [5.85, 1.83, 31.81], [5.83, 5.16, 30.56], [0.89, 1.88, 30.61], [0.91, 6.43, 30.53], [0.89, 3.92, 30.58], [5.81, 1.88, 29.48], [2.56, 5.16, 41.09], [2.56, 1.85, 39.9], [4.21, 5.16, 39.99], [4.21, 3.1, 40.03], [4.21, 0.61, 40.03], [2.56, 5.16, 38.77], [2.56, 1.84, 38.0], [2.56, 5.15, 36.84], [4.21, 1.85, 36.84], [4.2, 6.41, 36.84], [4.21, 3.9, 36.84], [2.56, 1.84, 35.66], [2.56, 5.15, 34.89], [2.55, 1.85, 33.73], [4.22, 5.16, 33.72], [4.21, 3.1, 33.72], [4.2, 0.6, 33.73], [2.55, 5.18, 32.57], [2.54, 1.84, 31.81], [2.52, 5.19, 30.67], [4.2, 1.86, 30.67], [4.16, 6.43, 30.6], [4.19, 3.91, 30.71], [2.58, 2.01, 29.5]], "largest_force_eV_per_A": 0.02}, "notes_on_the_results": {"warnings": ["Ag₂SiS₃'s bare levels, and so the dipole, are those of its partly filled plane, and may be far from a real surface's. So may the line-up, where the crystals hardly bond."]}, "run_times": ["structure search with the learned potential PET-MAD and D3 (96 atoms): 211 s on 16 vCPUs (Intel Xeon).", "r²SCAN+rVV10 potentials and edges of a bulk crystal in our DFT code (24 atoms): 13 s on 16 vCPUs (AMD EPYC).", "HSE06 band edges of a bulk crystal in our DFT code (24 atoms): 30 s on 60 vCPUs (AMD EPYC).", "r²SCAN+rVV10 relaxation of a slab in our DFT code, 5 runs (48 to 96 atoms): 45 to 666 s each on 16 vCPUs (AMD EPYC, Intel Xeon).", "r²SCAN+rVV10 single point of a slab in our DFT code, 5 runs (48 to 96 atoms): 45 to 222 s each on 16 vCPUs (AMD EPYC, Intel Xeon)."]}